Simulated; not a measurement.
{"title": "Diffusion of Re through TaB₂, as an interstitial", "series": ["Guests in TaB₂, between the sites", "Re in conducting borides, oxides and phosphides, between the sites"], "method": "Plane-wave PAW DFT in our DFT code, in a neutral periodic cell of the ideal crystal, of fixed size, at 0 K, with no zero-point energy or spin–orbit coupling. The learned potential PET-OMat-S 1.0 proposed starting structures, and gives none of the values. r²SCAN relaxed them with quicker settings: a 2×2×2 k-mesh, a smearing of 0.2 eV, coarser grids, larger cores for a host's late metals, and plane waves that fade out around 390 eV. r²SCAN's energies are single points at those structures, on a 6×6×5 mesh (interpolated from a coarser one) with that cutoff at 450 eV and a search for lower electronic and magnetic states, and are extrapolated from a smearing of 0.1 eV to none. PBEsol, RPBE and optB86b-vdW gave single points on the coarse mesh, with spin only where r²SCAN has moments and with those structures stretched to each one's own lattice, and take r²SCAN's correction for the mesh. Tantalum has 13 valence electrons.", "search": "The potential found 32 forms and tried 215 paths between them. r²SCAN then made 44 relaxations, screened the saddles that could matter by single points, and made 53 climbing-image elastic bands, from bent starts. No saddle's vibrations were calculated. The search lets the guest push out a host atom that stays near, but adds no other defect to the ideal crystal. This is diffusion through the perfect lattice, while in a real film grain boundaries are often much faster.", "definitions": "The migration barrier is the highest saddle of the lowest path found on which the guest can travel without end, over the defect's lowest form. The highest saddle over the guest's own element is the solution energy plus the barrier. The guest comes from hexagonal close-packed Re. A relaxation volume is by how much the defect would swell the crystal at a fixed shape (which the bulk modulus also assumes), and directions are on the conventional cell's three axes.", "known_errors": "Interstitials' barriers in compounds haven't been checked against measurements. In tests, a final mesh 1.6 times as dense moved 9 barriers by 0.01 eV on average (0.4% of their size, and 0.03 eV at most), and 21 vacancies' formation energies by 0.03 eV on average (1.4% of their size, and 0.13 eV at most). Cells of twice the size moved 14 barriers by 0.09 eV on average (3.0% of their size, and 0.39 eV at most), and 12 vacancies' formation energies by 0.07 eV on average (2.3% of their size, and 0.29 eV at most). VASP in our DFT code's place moved 7 barriers by 0.01 eV on average (0.3% of their size, and 0.02 eV at most), and 4 vacancies' formation energies by 0.01 eV on average (0.3% of their size, and 0.02 eV at most). The search can miss a lower path or form. Of 53 routes that a test searched again, twice as hard and with other potentials, 4 ended with a saddle or a resting form over 0.1 eV lower, and 2 with one that much higher, by up to 23% of the barrier. ", "host": {"name": "TaB₂", "structure": "AlB₂ type", "space_group": "P6/mmm (191)", "r²SCAN lattice constants, Å": [3.09, 3.09, 3.304], "r²SCAN bulk modulus, GPa": 315, "supercell": "192 sites, at least 12.36 Å from their images", "formation energy, eV per atom": {"r²SCAN": -0.68, "PBEsol": -0.71, "RPBE": -0.63, "optB86b-vdW": -0.66}, "r²SCAN mean Bader charges, e": {"Ta": 1.52, "B": -0.76}}, "values": {"migration barrier, eV": {"r²SCAN": 3.32, "PBEsol": 3.45, "RPBE": 3.04, "optB86b-vdW": 3.18}, "solution energy, eV": {"r²SCAN": 8.31, "PBEsol": 8.63, "RPBE": 7.89, "optB86b-vdW": 8.21}, "highest saddle over the guest's own element, eV": {"r²SCAN": 11.63, "PBEsol": 12.08, "RPBE": 10.93, "optB86b-vdW": 11.39}, "directions": "That barrier is for travel within the (0 0 1) plane or any equivalent.", "migration barrier in all three dimensions (an upper bound), eV": {"r²SCAN": 4.48, "PBEsol": 4.2, "RPBE": 4.34, "optB86b-vdW": 4.2}, "with the guest never resting on a host atom's site": {"lowest such form over the lowest of all, eV": {"r²SCAN": 2.44, "PBEsol": 2.4, "RPBE": 2.24, "optB86b-vdW": 2.33}, "migration barrier from that form, eV": {"r²SCAN": 1.57, "PBEsol": 1.38, "RPBE": 1.67, "optB86b-vdW": 1.44}}, "agreement": "r²SCAN, PBEsol, RPBE and optB86b-vdW put the migration barrier from 3.04 to 3.45 eV, a spread of 12% of r²SCAN's value."}, "rates": {"about": "Each is log₁₀ of a rate in s⁻¹, as ν exp(−E/kT) with that functional's energy. ν is 7.3 THz, the frequency in a sine-shaped well of the limiting hop's r²SCAN height, length and mass. That leaves out the entropy and the number of equivalent hops, which can add two or more decades, and an error of 0.1 eV is 0.75 decades at 400 °C.", "one interstitial's passages over the highest saddle": {"100 °C": {"r²SCAN": -32.0, "PBEsol": -33.7, "RPBE": -28.2, "optB86b-vdW": -30.0}, "400 °C": {"r²SCAN": -12.0, "PBEsol": -13.0, "RPBE": -9.9, "optB86b-vdW": -10.9}, "800 °C": {"r²SCAN": -2.7, "PBEsol": -3.3, "RPBE": -1.4, "optB86b-vdW": -2.1}}}, "the lowest form, in r²SCAN": {"form": "The guest is on a site of B, 0.05 Å from its centre. Empty or shared site: B (1.7 Å from the guest). An atom of B (2.0 Å from the guest) lies off the sites, 1.55 Å from an atom of B. An atom of B (2.0 Å from the guest) lies off the sites, 1.55 Å from an atom of B.", "guest's nearest atoms' distances, Å": {"B": [1.99, 2.0, 2.04, 2.04]}, "guest's moment, μB": 0.0, "relaxation volume, Å³": 27.7, "atoms around the guest (x y z from it, Å)": "B 1.69 1.05 0.00; B -1.69 1.05 0.00; B 0.00 -1.89 0.77; B 0.00 -1.89 -0.77; Ta 0.00 1.90 -1.83; Ta 0.00 1.90 1.83; Ta -1.64 -0.86 -1.90; Ta 1.64 -0.86 -1.90; Ta -1.64 -0.86 1.90; Ta 1.64 -0.86 1.90; B -1.43 -2.62 0.00; B 1.43 -2.62 0.00; B -3.11 0.05 0.00; B 3.11 0.05 0.00; B -1.57 2.77 0.00; B 1.57 2.77 0.00; B 0.00 0.05 -3.38; B 0.00 0.05 3.38; B -3.02 -1.72 0.00; B 3.02 -1.72 0.00"}, "the highest saddle, in r²SCAN": {"on a hop in which": "an atom of B moves 0.9 Å", "guest's nearest atoms' distances, Å": {"B": [2.05, 2.11, 2.13, 2.21], "Ta": [2.54, 2.56, 2.6]}, "guest's moment, μB": 0.0, "relaxation volume, Å³": 34.0, "atoms around the guest (x y z from it, Å)": "B 1.21 -1.65 -0.02; B 2.08 -0.31 0.23; B -1.67 -1.32 -0.03; B 1.74 1.31 0.34; Ta -1.69 0.49 1.84; Ta -1.69 0.51 -1.85; Ta 1.62 0.65 -1.93; Ta 1.43 0.42 2.21; B -1.57 2.17 -0.04; Ta -0.08 -2.19 -1.81; Ta -0.12 -2.22 1.79; B 1.35 2.60 -0.37; B -3.17 -0.42 -0.03; B -0.04 -0.38 -3.37; B -3.14 1.36 -0.03; B -1.60 -3.08 -0.03; B -0.14 -0.45 3.45; Ta -0.05 3.11 1.59"}, "path": {"about": "Energies here are r²SCAN's with the quicker settings, over form A, which is the lowest with the final ones. These hops can be repeated without end, and each round advances the guest by 1.55 Å along [0 1 0] on average.", "forms": {"A": {"energy, eV": 0.0, "form": "The guest is on a site of B, 0.05 Å from its centre. Empty or shared site: B (1.7 Å from the guest). An atom of B (2.0 Å from the guest) lies off the sites, 1.55 Å from an atom of B. An atom of B (2.0 Å from the guest) lies off the sites, 1.55 Å from an atom of B."}, "B": {"energy, eV": 0.63, "form": "The guest is on a site of B, 0.19 Å from its centre. An atom of B (2.2 Å from the guest) lies off the sites, 1.55 Å from an atom of B."}, "C": {"energy, eV": 2.79, "form": "The guest lies off the sites, 0.8 Å from the nearest. Empty or shared sites: B (0.8 Å from the guest), B (1.0 Å from the guest). An atom of B (2.2 Å from the guest) lies off the sites, 1.57 Å from an atom of B. An atom of B (2.2 Å from the guest) lies off the sites, 1.56 Å from an atom of B."}, "D": {"energy, eV": 3.06, "form": "The guest lies off the sites, 0.88 Å from the nearest. Empty or shared sites: B (0.9 Å from the guest), B (0.9 Å from the guest), Ta (2.1 Å from the guest). An atom of B (2.2 Å from the guest) lies off the sites, 1.53 Å from an atom of B. An atom of B (2.2 Å from the guest) lies off the sites, 1.55 Å from an atom of B. An atom of Ta (2.7 Å from the guest) lies off the sites, 2.03 Å from an atom of B."}, "E": {"energy, eV": 3.13, "form": "The guest is on a site of B, 0.47 Å from its centre. Empty or shared sites: B (1.3 Å from the guest), Ta (2.2 Å from the guest). An atom of B (2.1 Å from the guest) lies off the sites, 1.54 Å from an atom of B. An atom of B (2.2 Å from the guest) lies off the sites, 1.51 Å from an atom of B. An atom of Ta (2.7 Å from the guest) lies off the sites, 2.04 Å from an atom of B."}, "F": {"energy, eV": 3.1, "form": "The guest is on a site of B, 0.59 Å from its centre. Empty or shared site: B (1.2 Å from the guest). An atom of B (2.1 Å from the guest) lies off the sites, 1.55 Å from an atom of B. An atom of B (2.3 Å from the guest) lies off the sites, 1.54 Å from an atom of B."}}, "hops": [{"from": "A", "to": "B", "in which": "an atom of B moves 1.77 Å", "top, eV": 1.25}, {"from": "B", "to": "C", "in which": "an atom of B moves 1.95 Å", "top, eV": 2.88}, {"from": "C", "to": "D", "in which": "an atom of B moves 0.72 Å and an atom of B moves 0.7 Å", "top, eV": 3.08}, {"from": "D", "to": "E", "in which": "the guest moves 0.42 Å and an atom of B moves 0.34 Å", "top, eV": 3.13}, {"from": "E", "to": "F", "in which": "an atom of B moves 0.9 Å", "top, eV": 3.2}, {"from": "F", "to": "F", "in which": "the guest moves 0.62 Å", "top, eV": 3.13}, {"from": "F", "to": "E", "in which": "an atom of B moves 0.9 Å", "top, eV": 3.2}, {"from": "E", "to": "D", "in which": "the guest moves 0.42 Å and an atom of B moves 0.34 Å", "top, eV": 3.13}, {"from": "D", "to": "C", "in which": "an atom of B moves 0.72 Å and an atom of B moves 0.7 Å", "top, eV": 3.08}, {"from": "C", "to": "B", "in which": "an atom of B moves 1.95 Å", "top, eV": 2.88}, {"from": "B", "to": "B", "in which": "an atom of B moves 1.39 Å", "top, eV": 1.26}, {"from": "B", "to": "A", "in which": "an atom of B moves 1.77 Å", "top, eV": 1.25}]}, "notes_on_the_results": {"doubts": ["In r²SCAN this ideal crystal would gain by forming vacancies at any chemical potentials, so a real one probably differs from it, and nothing is given for an equilibrium."]}, "run_times": ["r²SCAN relaxation of the perfect supercell, in our DFT code (192 atoms): 106 s on 16 vCPUs (AMD EPYC).", "r²SCAN single points at the full cutoff, on the fine mesh with a search for lower electronic states, and on the coarse mesh, in our DFT code (192 atoms): 583 s on 16 vCPUs (AMD EPYC).", "single points in PBEsol, RPBE, optB86b-vdW, in our DFT code (192 atoms): 155 s on 8 vCPUs (AMD EPYC).", "relaxations of a reference crystal or molecule in each functional, in our DFT code, 8 runs (1 to 36 atoms): 5 to 37 s each on 8 vCPUs (AMD EPYC).", "a search for forms and paths with the learned potential PET-OMat-S 1.0, which only proposes structures (193 atoms): 5,418 s on 8 vCPUs (Intel Xeon).", "a stretch of the search for the lowest path, which is many r²SCAN relaxations and elastic bands, in our DFT code (193 atoms): 1,791 s on one H100.", "r²SCAN single points at the full cutoff, on the fine mesh with a search for lower electronic states, and on the coarse mesh, in our DFT code, 8 runs (193 atoms): 33 to 47 s each on one H100.", "single points in PBEsol, RPBE, optB86b-vdW, in our DFT code (193 atoms): 51 s on one H100."]}